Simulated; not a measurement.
{"material": "amorphous Si₆₄Mg₃₆ oxide", "family": "silicate, aluminate and oxynitride glasses", "design": {"Al": 0, "Mg": 36, "Sr": 0, "La": 0, "Y": 0, "Sc": 0, "Ta": 0, "Ti": 0, "nitrogen": 0}, "nominal_atomic_percent": {"Si": 24.24, "Mg": 13.64, "O": 62.12}, "method": "One small cell of this glass, which a learned potential quenched from the melt. r²SCAN in the DFT code relaxed the atoms without spin, in a cell whose volume the potential had set, and HSE06 was run on the result. A gap lies between a cell's highest filled and lowest empty levels at Γ, so tail and defect states count. The formation energy is from the elements' crystals and O₂ and N₂ molecules, with no correction. The quench is many orders of magnitude faster than any real melt's, and the glass has no hydrogen or pores, so a deposited film may be denser or lighter. This composition may crystallise or unmix when it is really melted.", "check_against_measurements": "None of these values has been checked against measurements.", "atoms_in_the_cell": {"Mg": 11, "O": 49, "Si": 19}, "shows_crystalline_order": false, "formation_energy_ev_per_atom": -2.928, "r2scan_gap_ev": 4.816, "hse06_gap_ev": 5.923, "relaxation": {"converged": true, "steps": 6, "energy_change_ev": -0.085, "largest_force_left_ev_per_angstrom": 0.025}, "structure_from_the_learned_potential": {"cubic_cell_side_angstrom": 10.224, "positions_angstrom": {"Mg": [[8.705, 1.918, 3.716], [9.084, 1.906, 9.584], [5.651, 2.573, 4.605], [4.403, 8.123, 2.075], [6.591, 0.758, 1.833], [1.326, 2.822, 2.021], [1.081, 4.398, 9.109], [3.56, 5.1, 1.812], [4.743, 4.678, 6.421], [2.901, 6.887, 4.2], [7.933, 4.485, 8.188]], "O": [[3.277, 3.27, 2.629], [7.341, 1.944, 5.221], [6.507, 5.501, 7.202], [0.538, 9.343, 2.309], [7.914, 4.589, 0.278], [4.662, 2.653, 6.287], [5.972, 9.097, 1.495], [8.493, 8.368, 1.113], [8.474, 0.443, 2.372], [6.997, 2.007, 0.303], [6.216, 8.222, 7.037], [5.409, 4.36, 0.699], [2.527, 4.722, 7.834], [9.596, 1.155, 5.677], [5.155, 1.367, 3.118], [3.592, 7.038, 0.694], [2.963, 8.67, 3.27], [7.883, 3.339, 2.724], [9.795, 2.801, 0.993], [5.324, 0.423, 7.741], [0.97, 6.679, 6.625], [4.439, 1.887, 0.697], [8.307, 2.593, 7.729], [4.569, 6.456, 3.159], [3.136, 1.653, 8.283], [3.491, 6.254, 5.962], [1.896, 5.97, 2.838], [2.546, 0.858, 2.193], [0.952, 0.201, 7.905], [1.755, 4.432, 0.803], [6.968, 9.222, 9.325], [1.906, 9.061, 9.959], [5.37, 2.969, 8.69], [8.568, 7.063, 6.618], [1.531, 0.169, 4.557], [1.008, 6.781, 0.35], [1.63, 2.202, 6.264], [10.016, 8.164, 8.501], [6.642, 6.858, 4.853], [9.708, 5.242, 1.993], [9.812, 0.037, 10.202], [6.541, 6.829, 0.115], [7.838, 0.09, 7.154], [0.463, 2.424, 3.756], [2.75, 7.233, 8.424], [0.654, 2.555, 8.793], [5.567, 4.494, 4.56], [6.882, 5.776, 2.457], [9.665, 5.438, 8.381]], "Si": [[6.551, 9.597, 7.813], [5.629, 2.797, 0.048], [0.978, 5.684, 1.568], [8.815, 3.92, 1.581], [1.599, 1.711, 7.827], [5.944, 5.843, 3.801], [2.445, 6.188, 7.204], [9.394, 9.67, 1.513], [6.99, 8.367, 0.462], [0.569, 9.441, 9.107], [2.386, 7.494, 9.981], [9.859, 6.833, 7.568], [6.955, 6.889, 6.455], [0.824, 1.544, 5.051], [4.606, 1.888, 7.686], [3.887, 1.85, 2.241], [8.216, 1.531, 6.499], [6.655, 5.438, 0.91], [1.887, 9.832, 3.081]]}}, "structure_relaxed_by_dft": {"cubic_cell_side_angstrom": 10.224, "positions_angstrom": {"Mg": [[8.701, 1.911, 3.737], [9.093, 1.923, 9.574], [5.654, 2.582, 4.629], [4.408, 8.114, 2.071], [6.574, 0.779, 1.826], [1.328, 2.851, 2.027], [1.136, 4.382, 9.079], [3.537, 5.138, 1.815], [4.677, 4.67, 6.441], [2.873, 6.915, 4.2], [7.967, 4.487, 8.09]], "O": [[3.281, 3.301, 2.628], [7.329, 1.928, 5.248], [6.495, 5.497, 7.182], [0.534, 9.396, 2.297], [7.926, 4.599, 0.31], [4.634, 2.649, 6.291], [5.977, 9.098, 1.506], [8.493, 8.366, 1.122], [8.456, 0.468, 2.344], [7.01, 2.007, 0.274], [6.217, 8.213, 7.06], [5.417, 4.366, 0.698], [2.567, 4.72, 7.772], [9.593, 1.163, 5.654], [5.159, 1.395, 3.127], [3.575, 7.046, 0.703], [2.955, 8.681, 3.228], [7.866, 3.304, 2.727], [9.801, 2.801, 0.972], [5.37, 0.438, 7.728], [0.972, 6.675, 6.594], [4.468, 1.896, 0.713], [8.325, 2.577, 7.729], [4.552, 6.458, 3.167], [3.148, 1.602, 8.296], [3.5, 6.314, 5.964], [1.892, 5.972, 2.841], [2.554, 0.899, 2.203], [0.952, 0.173, 7.888], [1.754, 4.449, 0.791], [6.966, 9.23, 9.346], [1.892, 9.064, 9.973], [5.348, 2.975, 8.686], [8.556, 7.045, 6.628], [1.549, 0.16, 4.553], [0.98, 6.791, 0.381], [1.654, 2.168, 6.264], [10.025, 8.137, 8.503], [6.612, 6.876, 4.865], [9.732, 5.182, 2.048], [9.792, 0.03, 10.179], [6.531, 6.833, 0.132], [7.882, 0.067, 7.182], [0.465, 2.405, 3.75], [2.68, 7.207, 8.448], [0.684, 2.542, 8.778], [5.543, 4.501, 4.578], [6.862, 5.775, 2.48], [9.702, 5.422, 8.353]], "Si": [[6.577, 9.59, 7.819], [5.638, 2.804, 0.037], [0.97, 5.679, 1.578], [8.809, 3.896, 1.603], [1.613, 1.674, 7.819], [5.917, 5.848, 3.82], [2.445, 6.203, 7.184], [9.377, 9.684, 1.507], [6.989, 8.364, 0.479], [0.564, 9.425, 9.103], [2.356, 7.493, 10.005], [9.871, 6.82, 7.543], [6.946, 6.886, 6.456], [0.831, 1.529, 5.047], [4.613, 1.878, 7.684], [3.899, 1.885, 2.25], [8.227, 1.506, 6.507], [6.665, 5.436, 0.926], [1.899, 9.859, 3.063]]}}, "run_times": ["a learned potential's quench at 7 K/ps in LAMMPS, 4 melts to a run, 4 runs (399 to 401 atoms): 3,421 to 4,757 s each on 4 vCPUs (AMD EPYC).", "a learned potential's quench of 6 small cells in LAMMPS (79 atoms): 209 s on 4 vCPUs (Intel Xeon).", "r²SCAN relaxation, 6 runs (79 to 82 atoms): 19 to 27 s each on 16 vCPUs (AMD EPYC).", "r²SCAN single point, 6 runs (79 to 82 atoms): 5 to 21 s each on 16 vCPUs (AMD EPYC, Intel Xeon).", "HSE06 single point, 6 runs (79 to 82 atoms): 12 to 26 s each on 16 vCPUs (AMD EPYC)."]}